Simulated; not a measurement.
{"series": "Defects on a site of O in cuprite Cu2O, at the charge 0", "what_changes": "the guest", "about": "These values are gathered from the members' own records, and the series may have further members that aren't given here. A pair of members is compared in the methods that have both. The methods disagree on it if two put it in opposite orders, each by more than any stated margin, and it's otherwise too close to tell if one is within that margin. Signs are counted likewise. A percentage is null where the mean size is within the margin. Agreement between methods doesn't show that they're right.", "quantities": [{"quantity": "the relaxation volume, in Å³", "methods_and_checks": ["Plane-wave PAW DFT, from supercells' stresses, with each method on its own lattice. Against measurements, and as a share of their mean size, HSE06 missed the volumes of 12 dopants in Si, Ge, GaAs and diamond by 20% on average, the pressure shifts of 16 levels in Si, Ge, GaAs and InP by 19%, and the traceless dipoles of 6 defects in Si and diamond by 26%, with every clear sign right. Most of those levels' shifts are largely the band's own. No other host was checked, and so no oxide or nitride."], "members": [{"member": "N on a site of O", "HSE06": -1.7, "DD-r²SCAN": -1.4, "r²SCAN": -1.4}, {"member": "a vacancy of O", "HSE06": -18.2, "DD-r²SCAN": -18.9, "r²SCAN": -19.5}], "agreement": {"margin": 0.7, "all methods": {"on_each_member's_sign": {"agree": 2, "disagree": 0}, "on_each_pair's_order": {"agree": 1, "disagree": 0}}, "DD-r²SCAN against HSE06": {"on_each_member's_sign": {"agree": 2, "disagree": 0}, "on_each_pair's_order": {"agree": 1, "disagree": 0}, "mean_difference": -0.2, "mean_absolute_difference_as_percent_of_the_mean_size": 5.0, "mean_absolute_difference_in_changes_between_members_as_percent_of_their_mean_size": 6.1}, "r²SCAN against HSE06": {"on_each_member's_sign": {"agree": 2, "disagree": 0}, "on_each_pair's_order": {"agree": 1, "disagree": 0}, "mean_difference": -0.5, "mean_absolute_difference_as_percent_of_the_mean_size": 8.0, "mean_absolute_difference_in_changes_between_members_as_percent_of_their_mean_size": 9.7}}}]}